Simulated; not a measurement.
{"series": "Core-level shifts of the host's atoms around a guest on a site of Ge next to a vacancy of Ge in rutile GeO₂", "what_changes": "the guest and the charge, and with them at times the shape or the kind of site", "about": "These values are gathered from the members' own records, and the series may have further members that aren't given here. A pair of members is compared in the methods that have both. The methods disagree on it if two put it in opposite orders, each by more than any stated margin, and it's otherwise too close to tell if one is within that margin. Signs are counted likewise. A percentage is null where the mean size is within the margin. Agreement between methods doesn't show that they're right.", "quantities": [{"quantity": "the O 1s shift of any O that is bonded to H, or else of the defect's own O, or else of the one whose bonds it changes most, or if our count of bonds finds none, of the one within 5.5 Å that has the largest initial-state shift, against its own site in the perfect crystal (or, if it's on none, the mean of the sites), in eV", "methods_and_checks": ["Each is a ΔSCF shift in VASP, with a whole core hole, on r²SCAN's structure in a cell of 144 sites, and is positive for a higher binding energy. A small v is a vacancy. This method missed its lab check: r²SCAN's shifts of hosts' atoms were a mean 56% off those measured for the same bonds at surfaces, at interfaces and in films, mostly too large at charged defects and too small at neutral ones, and its shifts of guests were 89% off. That of Si–H in silicon had the wrong sign, and no metal's line was checked."], "members": [{"member": "As_Ge–v_Ge(-3)", "note": "The O is on or near a site of its own, 1.7 Å from the nearest part of the defect, and has 1 As at 1.71 Å and 1 Ge at 1.81 Å.", "r²SCAN": -1.79, "HSE06": -1.82, "PBEsol": -1.74}, {"member": "Sb_Ge–v_Ge(-3)", "note": "The O is on or near a site of its own, 1.9 Å from the nearest part of the defect, and has 1 Ge at 1.77 Å and 1 Sb at 1.86 Å.", "r²SCAN": -2.1, "HSE06": -2.13, "PBEsol": -2.03}], "agreement": {"margin": 0.1, "all methods": {"on_each_member's_sign": {"agree": 2, "disagree": 0}, "on_each_pair's_order": {"agree": 1, "disagree": 0}}, "HSE06 against r²SCAN": {"on_each_member's_sign": {"agree": 2, "disagree": 0}, "on_each_pair's_order": {"agree": 1, "disagree": 0}, "mean_difference": -0.03, "mean_absolute_difference_as_percent_of_the_mean_size": 1.5, "mean_absolute_difference_in_changes_between_members_as_percent_of_their_mean_size": 0.0}, "PBEsol against r²SCAN": {"on_each_member's_sign": {"agree": 2, "disagree": 0}, "on_each_pair's_order": {"agree": 1, "disagree": 0}, "mean_difference": 0.06, "mean_absolute_difference_as_percent_of_the_mean_size": 3.1, "mean_absolute_difference_in_changes_between_members_as_percent_of_their_mean_size": 6.5}}}]}